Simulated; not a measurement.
{"property": "nucleation of a metal on a surface: a small cluster, flat against heaped", "metal": "Re", "atoms": 4, "substrate": "Ir(111)", "series": ["Re clusters on Ir(111), by the number of atoms", "Clusters of 4 atoms on Ir(111), by the metal", "Clusters of 4 Re atoms, by the substrate"], "slab": "The slab was cut from the bulk crystal, and its lowest 32 atoms are held. Its cell has 64 atoms.", "method": "Plane-wave PAW DFT, with a dipole correction, a 3×3 k-mesh and 0.15 eV of Gaussian smearing, from which the energies are extrapolated to none. r²SCAN+rVV10 (cutoff 570 eV) chose the structures. RPBE (420 eV) and PBEsol (420 eV) relaxed those again wherever they give a value, with no wider search. Each of these has its own lattice constant. In the DFT code each final energy had a search for lower electronic states with collinear spins, which doesn't try every magnetic order. There is no spin–orbit, zero-point or thermal term, and no vibrations were calculated. The free atom is in each method's lowest state, which needn't be the real atom's.", "search": "The learned potentials PET-MAD-S v1.6.0 and PET-OMat-S v1.0.0 (with D3) relaxed 200 random, grown and altered starts, and any that split or came within 4.3 Å of its periodic image was dropped. r²SCAN+rVV10 at 450 eV on a 2×2 k-mesh shifted off Γ began to relax 14 of their low structures, and went on with 4, of which 3 had the full settings. A potential also chose some of the relaxations' steps, but every structure here ends on DFT's own forces (at most 0.06 eV/Å, or 0.08 in the other relaxed methods).", "definitions": "A cluster is heaped if an atom sits on top of others, or stands over 1.2 Å above one and clearly further from the slab, so an upright one counts. Any other is called flat, and can be tilted, puckered or even three-dimensional. Either may be a saddle. One under which a bond of the slab has parted counts apart, as reacted. Reactions, alloying and defects weren't searched for. But for their difference, the energies are of the lower of flat and heaped, and a positive binding is a gain.", "known_errors": "This method missed our own marks against measurements. In r²SCAN+rVV10, dimers' binding on metals had a median error of 47% (0.09 eV; always guessing the measured median gives 34%), too strong in 6 of 14, with the right sign in 10 of 11 changes over 0.1 eV. Lone atoms' binding, nearly all on metals, had a median error of 26% (0.53 eV; always guessing the measured median gives 15%), too strong in 21 of 26, with the right sign in 48 of 62 changes over 0.1 eV. Whether the flat cluster of six is the lower gave the observed wetting in 50 of 59 pairs, and wrongly said 'wets' in 9 and 'does not wet' in 0, while guessing that metals alone are wetted gets 50. No nitride, silica or passivated face was among these. A search of twice the effort from another seed, on 25 random pairs of this sort, ended over 0.1 eV lower for 8 of 129 structures and as much higher for 1 (by at most 1.2 eV, or 11% of that one's binding against free atoms). It found 6 forms that the first hadn't, and missed 3. With a denser mesh (and a metal one layer thicker) or a wider sheet, the binding per atom of 12 clusters of four against free atoms moved by at most 0.09 eV (2%). Heaped less flat moved by at most 0.11 eV (10% of its mean size), but for one case whose new search missed the lowest heap, by 2.0 eV.", "energies_eV": {"heaped less flat, for the whole cluster (positive if flat is lower)": {"r²SCAN+rVV10": 1.39, "RPBE": 0.99, "PBEsol": 1.27}, "binding per atom, against lone adatoms": {"r²SCAN+rVV10": 0.87, "RPBE": 0.74, "PBEsol": 0.89}, "binding of the last atom, against a lone adatom": {"r²SCAN+rVV10": 1.14, "RPBE": 0.96, "PBEsol": 1.15}, "energy per atom over the bulk metal": {"r²SCAN+rVV10": 1.54, "RPBE": 1.42, "PBEsol": 1.59}, "binding per atom, against free atoms": {"r²SCAN+rVV10": 6.42, "RPBE": 5.62, "PBEsol": 7.2}, "binding against two clusters, of 2 and 2 atoms": {"r²SCAN+rVV10": 2.1, "RPBE": 1.79, "PBEsol": 2.1}}, "agreement_on_the_sign": {"heaped less flat, for the whole cluster (positive if flat is lower)": "all 3 methods agree", "binding per atom, against lone adatoms": "all 3 methods agree"}, "structures_in_r²SCAN+rVV10": {"surface_cell_ang": [[10.84, 0.0], [5.42, 9.39]], "flat": {"shape": "planar", "raised_atoms": 0, "distances_between_neighbours_ang": [2.36, 2.38, 2.44, 2.44], "each_atom's_nearest_in_the_slab_ang": ["Ir 2.48, Ir 2.64, Ir 2.71", "Ir 2.48, Ir 2.64, Ir 2.71", "Ir 2.46, Ir 2.67, Ir 2.76", "Ir 2.46, Ir 2.67, Ir 2.76"], "heights_over_the_clean_slab's_highest_atom_but_H_ang": [2.08, 2.08, 2.13, 2.13], "largest_move_of_a_slab_atom_but_H_ang": 0.13, "bader_charge_e": 1.22, "atoms'_Hirshfeld_moments_muB": [0.0, 0.0, 0.0, 0.0], "moment_of_the_cell_muB": 0.0, "work_function_eV": 4.48, "binding_within_the_cluster_lifted_off_and_frozen_eV": 11.04, "binding_of_that_frozen_cluster_to_the_slab_eV": 14.62, "distance_to_its_periodic_image_ang": 7.6, "atoms_from_its_middle_ang": ["Re 1.19 1.22 -0.02", "Re -1.19 1.22 -0.02", "Re -1.18 -1.22 0.02", "Re 1.18 -1.22 0.02"], "nearest_slab_atoms_ang": ["Ir 1.38 -0.06 -2.14", "Ir -1.38 -0.06 -2.14", "Ir 0.00 2.38 -2.07", "Ir 0.00 -2.43 -2.04", "Ir 2.71 2.32 -1.98", "Ir -2.71 2.32 -1.98", "Ir -2.70 -2.38 -1.97", "Ir 2.70 -2.38 -1.97"]}, "heaped": {"shape": "three-dimensional", "raised_atoms": 1, "distances_between_neighbours_ang": [2.4, 2.4, 2.4, 2.65, 2.66, 2.66], "each_atom's_nearest_in_the_slab_ang": ["Ir 2.50, Ir 2.50, Ir 2.54", "Ir 2.50, Ir 2.50, Ir 2.54", "Ir 2.50, Ir 2.50, Ir 2.54", "Ir 3.87"], "heights_over_the_clean_slab's_highest_atom_but_H_ang": [1.96, 1.96, 1.96, 3.8], "largest_move_of_a_slab_atom_but_H_ang": 0.14, "bader_charge_e": 1.2, "atoms'_Hirshfeld_moments_muB": [0.0, 0.0, 0.0, 0.0], "moment_of_the_cell_muB": 0.0, "work_function_eV": 4.32, "binding_within_the_cluster_lifted_off_and_frozen_eV": 10.29, "binding_of_that_frozen_cluster_to_the_slab_eV": 13.98, "distance_to_its_periodic_image_ang": 8.2, "atoms_from_its_middle_ang": ["Re -1.33 -0.77 -0.46", "Re 0.00 1.53 -0.46", "Re 1.33 -0.76 -0.46", "Re 0.00 0.00 1.38"], "nearest_slab_atoms_ang": ["Ir -2.79 0.04 -2.32", "Ir -1.36 -2.43 -2.32", "Ir 1.43 2.40 -2.32", "Ir 2.79 0.04 -2.32", "Ir -1.42 2.40 -2.32", "Ir 1.36 -2.43 -2.32", "Ir 0.00 0.00 -2.49"]}}, "lone_adatom": {"binding_against_the_free_atom_eV": {"r²SCAN+rVV10": 5.55, "RPBE": 4.88, "PBEsol": 6.31}, "in_r²SCAN+rVV10": {"each_atom's_nearest_in_the_slab_ang": ["Ir 2.33, Ir 2.33, Ir 2.33"], "heights_over_the_clean_slab's_highest_atom_but_H_ang": [1.69], "largest_move_of_a_slab_atom_but_H_ang": 0.19, "bader_charge_e": 0.48, "atoms'_Hirshfeld_moments_muB": [0.0], "moment_of_the_cell_muB": 0.0, "work_function_eV": 4.76}}, "free_atom's_unpaired_electrons": {"r²SCAN+rVV10": 5.0, "RPBE": 5.0, "PBEsol": 5.0}, "bulk_metal_cohesive_energy_eV": {"r²SCAN+rVV10": 7.96, "RPBE": 7.04, "PBEsol": 8.79}, "clean_slab_in_r²SCAN+rVV10": {"work_function_eV": 5.57}, "other_runs": "Those of the lone adatom, the clean slab and the other references are in this pair's record of two atoms, and each smaller cluster's in its own.", "run_times": ["search for a cluster's structures on the learned potential PET-MAD-S v1.6.0 (68 atoms): 291 s on 8 vCPUs (Intel Xeon).", "search for a cluster's structures on the learned potential PET-OMat-S v1.0.0 (68 atoms): 196 s on 8 vCPUs (Intel Xeon).", "r²SCAN+rVV10 points of a first look at a cluster (first steps chosen on PET-MAD-S v1.6.0, corrected to them), in the DFT code, 7 runs (68 atoms): 21 to 27 s each on one H100.", "r²SCAN+rVV10 points of a first look at a cluster (first steps chosen on PET-OMat-S v1.0.0, corrected to them), in the DFT code, 7 runs (68 atoms): 19 to 26 s each on one H100.", "r²SCAN+rVV10 points that relax a cluster, with the search for lower states (first steps chosen on PET-MAD-S v1.6.0, corrected to them), in the DFT code, 2 runs (68 atoms): 60 to 64 s each on one H100.", "r²SCAN+rVV10 points that relax a cluster, with the search for lower states (first steps chosen on PET-OMat-S v1.0.0, corrected to them), in the DFT code (68 atoms): 56 s on one H100.", "RPBE points that relax a cluster, with the search for lower states (first steps chosen on PET-OMat-S v1.0.0, corrected to them), in the DFT code (68 atoms): 27 s on one H100.", "PBEsol points that relax a cluster, with the search for lower states (first steps chosen on PET-OMat-S v1.0.0, corrected to them), in the DFT code (68 atoms): 26 s on one H100.", "r²SCAN+rVV10 single points of a cluster lifted off its slab, with the search for lower states, in the DFT code, 2 runs (4 atoms): 18 to 19 s each on one H100.", "RPBE points that relax a cluster, with the search for lower states (first steps chosen on PET-MAD-S v1.6.0, corrected to them), in the DFT code (68 atoms): 28 s on one H100.", "PBEsol points that relax a cluster, with the search for lower states (first steps chosen on PET-MAD-S v1.6.0, corrected to them), in the DFT code (68 atoms): 27 s on one H100."]}